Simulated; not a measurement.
{"property": "segregation of a dopant, solute or vacancy to a planar fault", "host": "SiC", "host_structure": "zinc-blende", "fault": "extrinsic stacking fault on (1 1 1)", "guest": "Ge on a site of C, neutral", "series": ["Guests on sites of C at the extrinsic stacking fault on (1 1 1) in zinc-blende SiC"], "definition": "A segregation energy is that of the cell with the guest at a site, less that with it at the reference, 11.6 Å from the fault's middle. A negative one means that the fault binds the guest. The record is for this charge alone, which needn't be the stable one.", "method": "r²SCAN, with plane waves and PAW, in a fixed periodic cell of 240 sites, in which the faults lie 25 Å apart and the guest 10.7 Å from its images. The learned potential PET-MAD, which knows no charge, relaxed 24 starts, with the guest or its neighbours pushed off each site. r²SCAN relaxed every atom, from each ideal site, shaken and without symmetry. The plane waves faded out smoothly about a cutoff of 390 eV, with Gaussian smearing of 0.01 eV, and energies are taken to zero width. The k-mesh was 2×2×1, shifted off Γ. The DFT code's search for lower electronic states ran on each final structure, and included magnetic ones. HSE06 and PBEsol repeated the main sites as single points on r²SCAN's structures, at 390 and 390 eV. The structures were scaled by 1.000 for PBEsol, which brings the pure host to that functional's own volume. There is no spin–orbit coupling, and no vibration or temperature. Neighbours are listed out to 2.30 Å, or to 1.22 times the nearest one's distance if that is more.", "known_errors": "No segregation energy has been checked against a measurement. Wider or longer cells moved ten guests' energies by 0.003 eV (3%) on average, and at most by 0.019. A search with about three times the starts, and harder shakes, changed one of 32 cases drawn at random by over 0.01 eV: an interstitial H, by 0.08. None of those guests had a lone pair.", "segregation_energy_on_the_site_nearest_the_fault's_middle_eV": {"r2SCAN": -0.027, "HSE06": -0.022, "PBEsol": -0.03}, "agreement": "The methods agree on the sign. They span 0.008, or 30% of their mean size.", "sites": [{"height_ang": 0.94, "segregation_energy_eV": {"r2SCAN": -0.027, "HSE06": -0.022, "PBEsol": -0.03}, "r2SCAN": {"without_the_guest": {"stacking": "cubic", "neighbours_ang": "4 Si at 1.888", "bader_charge_e": -2.89}, "neighbours_ang": "4 Si at 2.166", "move_off_the_site_ang": 0.02, "bader_charge_e": -2.2, "gap_on_a_mesh_that_misses_the_band_edges_eV": 1.83}}, {"height_ang": -1.57, "segregation_energy_eV": {"r2SCAN": -0.018, "HSE06": -0.013, "PBEsol": -0.022}, "r2SCAN": {"without_the_guest": {"stacking": "hexagonal", "neighbours_ang": "3 Si at 1.885, 1 Si at 1.893", "bader_charge_e": -2.89}, "neighbours_ang": "3 Si at 2.162, 1 Si at 2.179", "move_off_the_site_ang": 0.0, "bader_charge_e": -2.18, "gap_on_a_mesh_that_misses_the_band_edges_eV": 1.87}}, {"height_ang": 3.47, "segregation_energy_eV": {"r2SCAN": -0.02}, "r2SCAN": {"without_the_guest": {"stacking": "hexagonal", "neighbours_ang": "3 Si at 1.885, 1 Si at 1.893", "bader_charge_e": -2.89}, "neighbours_ang": "3 Si at 2.162, 1 Si at 2.179", "move_off_the_site_ang": 0.0, "bader_charge_e": -2.18, "gap_on_a_mesh_that_misses_the_band_edges_eV": 1.79}}, {"height_ang": -4.1, "segregation_energy_eV": {"r2SCAN": -0.017}, "r2SCAN": {"without_the_guest": {"stacking": "cubic", "neighbours_ang": "4 Si at 1.888", "bader_charge_e": -2.89}, "neighbours_ang": "4 Si at 2.165", "move_off_the_site_ang": 0.02, "bader_charge_e": -2.2, "gap_on_a_mesh_that_misses_the_band_edges_eV": 1.89}}, {"height_ang": 11.01, "segregation_energy_eV": {"r2SCAN": 0.001}, "r2SCAN": {"without_the_guest": {"stacking": "cubic", "neighbours_ang": "4 Si at 1.886", "bader_charge_e": -2.89}, "neighbours_ang": "3 Si at 2.163, 1 Si at 2.168", "move_off_the_site_ang": 0.0, "bader_charge_e": -2.19, "gap_on_a_mesh_that_misses_the_band_edges_eV": 1.8}}, {"height_ang": -11.64, "role": "the reference", "stands_at_eV": 0.0, "r2SCAN": {"without_the_guest": {"stacking": "cubic", "neighbours_ang": "4 Si at 1.886", "bader_charge_e": -2.89}, "neighbours_ang": "3 Si at 2.163, 1 Si at 2.168", "move_off_the_site_ang": 0.0, "bader_charge_e": -2.19, "gap_on_a_mesh_that_misses_the_band_edges_eV": 1.82}}], "change_in_the_fault's_energy_for_each_percent_of_those_sites_mJ_per_m2": {"about": "It's an estimate for dilute guests spread at random, with no segregation. One part sums the energies on the 4 atomic planes of C nearest the fault, and is uncertain by about 0.4, from the reference alone. The other is from the fault's own stress, as each per cent changes the lattice by +0.269%, taken as alike along all axes.", "r2SCAN": 1.6, "its_parts": {"from_the_sites": -1.6, "from_the_lattice": 3.1}}, "relaxation_volume_at_the_reference_from_the_cell's_pressure_r2SCAN_ang3": 16.7, "clean_fault_r2SCAN": {"energy_mJ_per_m2": -1.5, "expansion_along_the_normal_ang": 0.015, "volume_for_each_site_ang3": 10.34}, "perfect_crystal_r2SCAN": {"space_group": "F-43m (216)", "unstrained_cell_to_which_the_indices_refer": {"a_ang": 4.356, "b_ang": 4.356, "c_ang": 4.356, "alpha": 90.0, "beta": 90.0, "gamma": 90.0}, "bulk_modulus_at_fixed_shape_and_sites_GPa": 227, "unstrained_gap_eV": 1.72}, "structures_r2SCAN": {"about": "The atoms are those nearest the guest, in Å from it, with z along the fault's normal.", "cell_ang": [[9.241, -5.336, 0.0], [0.0, 10.671, 0.0], [0.0, 0.0, 25.167]], "at_a_height_of_0.94_ang": ["Ge 0.000 0.000 0.000", "Si 0.000 0.000 -2.165", "Si 1.761 1.016 0.747", "Si 0.000 -2.033 0.747", "Si -1.761 1.017 0.747", "C -1.581 -0.913 -2.567", "C 1.581 -0.913 -2.567", "C 0.000 1.826 -2.567", "C 1.581 2.733 0.023", "C 3.157 0.002 0.023", "C -1.577 -2.735 0.023", "C 1.577 -2.735 0.023", "C -3.157 0.002 0.023", "C -1.581 2.733 0.023", "Si 0.000 0.000 3.161", "C 1.583 0.914 2.615", "C 0.000 -1.828 2.615", "C -1.583 0.914 2.615"], "at_the_reference": ["Ge 0.000 0.000 0.000", "Si -1.763 -1.018 0.729", "Si 1.763 -1.018 0.729", "Si 0.000 2.036 0.729", "Si 0.000 0.000 -2.168", "C 1.576 2.736 0.005", "C 3.157 -0.003 0.005", "C -1.576 2.736 0.005", "C -1.582 -2.733 0.005", "C 1.581 -2.733 0.005", "C -3.158 -0.003 0.005", "C 1.580 0.912 -2.588", "C 0.000 -1.826 -2.588", "C -1.581 0.912 -2.588", "C -1.583 -0.914 2.595", "C 1.582 -0.914 2.595", "C 0.000 1.827 2.595"]}, "run_times": ["r²SCAN relaxation of the perfect crystal, in the DFT code (2 atoms): 8 s on 8 vCPUs (AMD EPYC).", "r²SCAN relaxation of a fault, with single points of it and of the perfect crystal, in the DFT code (20 atoms): 52 s on 16 vCPUs (Intel Xeon 6975P-C).", "a search of a guest's sites and forms on the learned potential PET-MAD (240 atoms): 191 s on 16 vCPUs (AMD EPYC).", "r²SCAN runs of the wide cell without a guest, in the DFT code, 2 runs (240 atoms): 16 to 117 s each on 16 vCPUs (AMD EPYC 9755).", "r²SCAN relaxation and single point of a guest at one site, in the DFT code, 6 runs (240 atoms): 107 to 226 s each on 16 vCPUs (AMD EPYC, Intel Xeon).", "HSE06 single points on r²SCAN's structures, in the DFT code (240 atoms): 1,111 s on 32 vCPUs (AMD EPYC 9755).", "PBEsol search for the perfect crystal's volume, in the DFT code (2 atoms): 3 s on 8 vCPUs (AMD EPYC).", "PBEsol single points on r²SCAN's structures, in the DFT code, 3 runs (240 atoms): 83 to 92 s each on 16 vCPUs (Intel Xeon 6975P-C)."]}